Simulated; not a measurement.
{"property": "ideal tensile strength", "host": "PtSi", "host_structure": "MnP-type", "load": "tension along [1 0 0]", "series": ["Ideal strengths of MnP-type PtSi", "The ideal strength of MnP-type crystals in tension along [1 0 0]"], "definition": "The crystal is stretched along [1 0 0], which is z, with its atoms and the other five stresses relaxed. The x axis is along [0 1 0]. The ideal strength is the first peak of the true stress against the engineering strain, along a path that keeps the cell's periodicity and the symmetry that the load leaves. It is an upper bound for a crystal with no defects, and real ones usually fail far below it.", "method": "r²SCAN, PBEsol and RPBE each relaxed the crystal and followed its own path, in VASP 6.6.1 (a patched build), in a cell of 8 atoms with 768 k-points and Methfessel–Paxton smearing of 0.2 eV. All values are from plane waves to 600 eV and the PAW datasets Pt_sv_GW and Si. Stresses were corrected for the basis's Pulay stress. An optimiser of ours relaxed whatever the load's symmetry leaves free, until what was left should change the stress by about 1% or 0.02 GPa, though a point, even the peak, can be some 6% high where the crystal is about to give way. The highest point was then nudged, within that symmetry, and relaxed again more tightly. A fall of under 2% or 0.12 GPa isn't counted as a peak. The peak is the highest calculated point, so its strain can be off by half a step, and its stress can be about 2% low. The runs had no spin, and at the highest stress a start from parallel moments found no lower state. There is no spin–orbit coupling, zero-point motion or temperature.", "known_errors": "On the cases calculated so far, the main method missed its check against published measurements, most of them taken from abstracts or at second hand: the limit in tension should be at least the strength of the best whiskers, nanowires and sheets, and was 2.4 times that at the median of 31 axes. But it was over 10% below in 5, mostly fcc metals along [1 1 0], whose measurements are themselves doubtful. Over all, the order was right in 84% of the pairs whose measurements differ by over 30%. In a sample of cases, a finer k-mesh with less smearing moved most peaks by under 1%, but several metals' by up to 7%. Where a curve pauses, the mesh can also decide whether that pause counts as the first peak, and so change the value severalfold. Single points in a second code, our DFT code, on the same structures gave most peak stresses within 2%, and all over 1 GPa within 6%. A metal's first slope is less certain than its peak. ", "doubts": ["Some of these results are doubtful; see the notes after them."], "peak_stress_GPa": {"r2SCAN": 9.85, "PBEsol": 12.5, "RPBE": 8.52}, "agreement": "The methods span 3.98 GPa, or 39% of their mean size.", "strain_at_the_peak_percent": {"r2SCAN": 12.5, "PBEsol": 17.5, "RPBE": 12.5}, "how_the_path_ends": {"r2SCAN, PBEsol and RPBE": "The stress passes through a smooth peak."}, "earlier_instability": "Whether a distortion that the path forbids sets in earlier wasn't tested.", "unstrained_crystal": {"space_group": "Pnma (62)", "conventional_cell_to_which_the_indices_refer": {"r2SCAN": {"a_ang": 5.612, "b_ang": 3.61, "c_ang": 5.952}, "PBEsol": {"a_ang": 5.579, "b_ang": 3.609, "c_ang": 5.921}, "RPBE": {"a_ang": 5.686, "b_ang": 3.645, "c_ang": 6.021}}, "structure_r2SCAN": {"cell_ang": [[0.0, 0.0, 5.612], [3.61, 0.0, 0.0], [0.0, 5.952, 0.0]], "atoms_ang": ["Pt 0.903 1.154 -0.038", "Pt 2.708 4.130 2.844", "Pt 2.708 4.797 5.650", "Pt 0.903 1.822 2.768", "Si 0.903 3.467 0.999", "Si 2.708 0.492 1.807", "Si 2.708 2.484 4.613", "Si 0.903 5.460 3.805"]}}, "path_r2SCAN": {"columns": ["strain_percent", "stress_GPa", "energy_meV_per_atom", "volume_change_percent", "strain_along_x_percent", "strain_along_y_percent", "the_Pt–Pt_bond_that_stretches_most_ang"], "rows": ["0.0 | 0.0 | 0.0 | 0.0 | 0.0 | 0.0 | 2.884", "1.0 | 1.92 | 0.9 | 0.4 | -0.4 | -0.2 | 2.911", "2.5 | 4.41 | 5.4 | 1.0 | -1.0 | -0.5 | 2.95", "5.0 | 6.96 | 18.9 | 1.9 | -2.0 | -0.9 | 3.017", "7.5 | 8.65 | 36.6 | 2.9 | -3.1 | -1.3 | 3.084", "10.0 | 9.77 | 57.4 | 4.0 | -4.0 | -1.5 | 3.151", "11.5 | 9.81 | 70.0 | 4.7 | -4.5 | -1.6 | 3.19", "12.5 | 9.85 | 79.1 | 5.2 | -4.8 | -1.7 | 3.219", "13.8 | 9.49 | 89.8 | 5.9 | -5.2 | -1.7 | 3.253", "15.0 | 9.21 | 100.0 | 6.6 | -5.6 | -1.9 | 3.288"]}, "path_PBEsol_strain_percent_and_stress_GPa": "0.0 0.0; 1.0 1.9; 2.5 4.44; 5.0 7.33; 7.5 9.17; 10.0 10.5; 12.5 11.6; 13.8 11.8; 15.0 12.1; 17.5 12.5; 18.8 12.3; 20.0 11.9", "path_RPBE_strain_percent_and_stress_GPa": "0.0 0.0; 1.0 1.66; 2.5 3.77; 5.0 5.83; 7.5 7.3; 10.0 8.16; 12.5 8.52; 15.0 8.36; 17.5 8.19", "at_the_highest_stress_r2SCAN": {"space_group": "Pnma (62)", "stresses_xx_yy_zz_yz_xz_xy_GPa_tension_positive": [0.0, 0.0, 9.85, 0.0, 0.0, 0.0], "bonds_in_the_cell_with_their_lengths_unstrained_and_here_ang": ["4 Pt–Pt: 2.88 to 3.22", "8 Pt–Si: 2.66 to 2.95", "4 Si–Si: 2.87 to 2.88", "4 Pt–Si: 2.42 to 2.42", "4 Pt–Si: 2.54 to 2.52", "4 Pt–Pt: 2.93 to 2.89", "8 Pt–Si: 2.44 to 2.38"], "structure": {"cell_ang": [[0.0, 0.0, 6.314], [3.435, 0.0, 0.0], [0.0, 5.851, 0.0]], "atoms_ang": ["Pt 0.859 1.148 -0.198", "Pt 2.576 4.073 3.355", "Pt 2.576 4.703 6.512", "Pt 0.859 1.778 2.958", "Si 0.859 3.318 1.085", "Si 2.576 0.392 2.071", "Si 2.576 2.533 5.228", "Si 0.859 5.459 4.242"]}}, "notes_on_the_results": {"doubts": ["In r²SCAN this structure is unstable, or nearly so, even with no load: its lowest phonon is 0.87i THz at Γ, and its stiffness's least eigenvalue 54 GPa. So the values are those of a crystal that may distort only as far as its cell and symmetry allow.", "The real crystal is stable. "]}, "run_times": ["r²SCAN relaxation of the crystal, in VASP (8 atoms): 4,678 s on 32 vCPUs (AMD EPYC).", "r²SCAN relaxations along the path, in VASP, 2 runs (8 atoms): 1,144 to 1,224 s each on 32 vCPUs (AMD EPYC, Intel Xeon).", "r²SCAN single point at the peak, and a trial of moments, in VASP (8 atoms): 247 s on 32 vCPUs (Intel Xeon).", "r²SCAN phonons and stiffness of the unstrained crystal, in VASP (32 atoms): 6,744 s on 32 vCPUs (AMD EPYC).", "PBEsol relaxation of the crystal, in VASP (8 atoms): 160 s on 32 vCPUs (AMD EPYC).", "PBEsol relaxations along the path, in VASP (8 atoms): 890 s on 32 vCPUs (Intel Xeon).", "RPBE relaxation of the crystal, in VASP (8 atoms): 227 s on 32 vCPUs (AMD EPYC).", "RPBE relaxations along the path, in VASP (8 atoms): 1,088 s on 32 vCPUs (AMD EPYC)."]}